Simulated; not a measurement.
{"material": "Pnma SrH₂(001) on P6₃/mmc MoS₂(0001)", "family": "junctions of semiconductors and insulators", "design": {"substrate": "MoS2", "film": "SrH2", "fit": 1}, "method": "One abrupt interface between two stoichiometric slabs in vacuum, at 0 K, with the film strained to the substrate. Indices are on the axes of each space group's standard setting. Each crystal was relaxed beforehand in r²SCAN+rVV10 in VASP. The learned potential PET-MAD ranked its faces and endings, and with D3 chose the arrangement, and but for magnetic metals and some other magnets set the film's thinning and inner displacements and each slab's far face, which DFT holds as they are. r²SCAN+rVV10 in our DFT code (PAW, 480 eV, dipole correction) relaxed up to 6 Å on each side of the interface, and the same atoms of each slab alone, for up to three pairs of endings. The values are those of the pair with the highest work of separation less the cost of its two cuts, which is the potential's less what the bare slabs gain in DFT. Band edges are those of the unstrained bulk crystals in HSE06, plus any spin–orbit shift from r²SCAN in VASP, lined up by the atoms' potentials in each slab's middle, and followed to the interface along any field there.", "check_against_measurements": {"summary": "The valence offsets were compared with published measurements on 103 pairs, whatever face was measured, and the conduction offsets on 40, many of them derived from measured gaps. They were 0.91 and 0.93 eV off (root mean square). Half of the valence offsets were within 0.38 eV, but 19 missed by over 1 eV, and the worst by 3.9 eV. Sorted afterwards, those with a face that is said to be made neutral by a partly filled plane, or with a warning of a field, did no better than predicting no change, and those with a gap of over 6 eV were about 1.2 eV off. The work and the dipole are unchecked. About a fifth of the library was added after this comparison: most of its magnets, ordered alloys and semimetals, every crystal of over 24 atoms, and those with Pr, Nd or a noble gas.", "properties": {"valence offset": {"bar": "missed, with a mean error in a change of 0.92 eV, against a bar of 0.35 and 1.76 for predicting no change", "least_change_taken_as_resolved": "0.95 eV"}, "conduction offset": {"bar": "missed, with a mean error in a change of 0.70 eV, against a bar of 0.35 and 1.42 for predicting no change", "least_change_taken_as_resolved": "0.95 eV"}}}, "warnings": ["Nothing tests how far the two crystals would react in time, or whether this interface could be grown. Other faces, endings or oxygen contents can give very different values."], "substrate": {"formula": "MoS2", "space_group": "P6_3/mmc", "lattice_lengths_A": [3.175, 3.175, 12.402], "face": "(0001)", "cells_in_the_ending": 1, "outer_planes_before_relaxing": "S, Mo at 1.6 Å", "on_the_relaxed_bare_face": "each element's outermost atom lies at a depth of 0.0 Å for S and 1.6 Å for Mo", "hse06_gap_eV": 1.45, "r2scan_rvv10_gap_without_spin_orbit_coupling_eV": 1.01, "spin_orbit_coupling_included": true, "bare_ionisation_energy_eV": 5.73, "bare_electron_affinity_eV": 4.29}, "film": {"formula": "SrH2", "space_group": "Pnma", "lattice_lengths_A": [6.319, 3.831, 7.287], "face": "(001)", "cells_in_the_ending": 1, "outer_planes_before_relaxing": "H, Sr at 0.5 Å, H at 0.8 Å, H at 1.8 Å", "on_the_relaxed_bare_face": "each element's outermost atom lies at a depth of 0.0 Å for H and 0.4 Å for Sr", "note": "The lattice lengths are the unstrained crystal's, and the bare levels the strained film's.", "hse06_gap_eV": 4.21, "r2scan_rvv10_gap_without_spin_orbit_coupling_eV": 3.66, "spin_orbit_coupling_included": true, "bare_ionisation_energy_eV": 4.87, "bare_electron_affinity_eV": 0.66}, "fit": "3 cells of SrH₂(001) on 8 of MoS₂(0001), with [100] along [11-20], in 69.8 Å² and 186 atoms; the film is strained by +0.5% and −4.3% in the plane and +1.5% along its normal", "values": {"valence_offset_eV": 0.4, "conduction_offset_eV": 3.16, "work_of_separation_J_per_m2": 0.38, "shortest_distance_across_A": 2.87, "interface_dipole_eV": -0.46, "alignment": "staggered (type II), with the lower conduction edge in MoS₂ and the higher valence edge in SrH₂"}, "standard_errors": {}, "definitions": {"valence_offset_eV": "The film's valence edge less the substrate's.", "conduction_offset_eV": "The film's conduction edge less the substrate's.", "work_of_separation_J_per_m2": "The energy to part the interface into two relaxed slabs, with the film still strained.", "shortest_distance_across_A": "The shortest distance between an atom of the substrate and one of the film.", "interface_dipole_eV": "How far joining raises the film's levels against the substrate's, from where a common vacuum level puts them."}, "search": ["the learned potential PET-MAD, with D3's dispersion, relaxed 32 placings, and has a work of separation of 0.66 J/m² for this one", "MoS₂ ends, before relaxing and in one cell of its face, in S, Mo at 1.6 Å", "SrH₂ ends, before relaxing and in one cell of its face, in H, Sr at 0.5 Å, H at 0.8 Å, H at 1.8 Å"], "other_endings": [], "bonding": "shortest distance across 2.87 Å (H–S, the film's atom first); contacts within 1.17 times their covalent radii and 0.7 Å of both atoms' shortest: Sr–S 5.7 per nm² at 3.14–3.43 Å", "structure": {"cell_A": [[6.35, 0.0, 0.0], [0.0, 10.998, 0.0], [0.0, 0.0, 56.0]], "symbols": "S Mo S S Mo S S Mo S S Mo S S Mo S S Mo S S Mo S S Mo S S Mo S S Mo S S Mo S S Mo S S Mo S S Mo S S Mo S S Mo S S Mo S S Mo S S Mo S S Mo S S Mo S S Mo S S Mo S S Mo S S Mo S S Mo S S Mo S S Mo S S Mo S S Mo S S Mo S S Mo S H Sr H H Sr H H Sr H H Sr H H Sr H H Sr H H Sr H H Sr H H Sr H H Sr H H Sr H H Sr H H Sr H H Sr H H Sr H H Sr H H Sr H H Sr H H Sr H H Sr H H Sr H H Sr H H Sr H H Sr H H Sr H H Sr H H Sr H H Sr H H Sr H H Sr H", "substrate_atoms": 96, "positions_from_the_learned_potential_A": [[1.59, 0.92, 7.49], [6.35, 1.83, 9.04], [1.59, 0.92, 10.6], [-0.0, 1.83, 13.65], [1.59, 0.92, 15.2], [-0.0, 1.83, 16.76], [1.59, 0.92, 19.85], [-0.0, 1.83, 21.4], [1.59, 0.92, 22.96], [0.01, 1.83, 25.98], [1.59, 0.91, 27.55], [0.0, 1.82, 29.11], [4.76, 0.92, 7.49], [3.17, 1.83, 9.04], [4.76, 0.92, 10.6], [3.17, 1.83, 13.65], [4.76, 0.92, 15.2], [3.17, 1.83, 16.76], [4.76, 0.92, 19.85], [3.17, 1.83, 21.4], [4.76, 0.92, 22.96], [3.18, 1.83, 25.98], [4.78, 0.92, 27.53], [3.19, 1.82, 29.08], [3.17, 3.67, 7.49], [1.59, 4.58, 9.04], [3.17, 3.67, 10.6], [1.59, 4.58, 13.65], [3.17, 3.67, 15.2], [1.59, 4.58, 16.76], [3.17, 3.67, 19.85], [1.59, 4.58, 21.4], [3.17, 3.67, 22.96], [1.59, 4.57, 25.98], [3.17, 3.66, 27.54], [1.58, 4.57, 29.1], [1.59, 6.42, 7.49], [6.35, 7.33, 9.04], [1.59, 6.42, 10.6], [-0.0, 7.33, 13.65], [1.59, 6.42, 15.2], [-0.0, 7.33, 16.76], [1.59, 6.42, 19.85], [-0.0, 7.33, 21.4], [1.59, 6.42, 22.96], [0.01, 7.32, 25.96], [1.58, 6.39, 27.53], [6.35, 7.33, 29.07], [6.35, 3.67, 7.49], [4.76, 4.58, 9.04], [6.35, 3.67, 10.6], [4.76, 4.58, 13.65], [6.35, 3.67, 15.2], [4.76, 4.58, 16.76], [6.35, 3.67, 19.85], [4.76, 4.58, 21.4], [6.35, 3.67, 22.96], [4.77, 4.57, 25.98], [0.01, 3.65, 27.55], [4.77, 4.6, 29.08], [4.76, 6.42, 7.49], [3.17, 7.33, 9.04], [4.76, 6.42, 10.6], [3.17, 7.33, 13.65], [4.76, 6.42, 15.2], [3.17, 7.33, 16.76], [4.76, 6.42, 19.85], [3.17, 7.33, 21.4], [4.76, 6.42, 22.96], [3.17, 7.32, 25.97], [4.77, 6.41, 27.52], [3.17, 7.33, 29.05], [3.17, 9.17, 7.49], [1.59, 10.08, 9.04], [3.17, 9.17, 10.6], [1.59, 10.08, 13.65], [3.17, 9.16, 15.2], [1.59, 10.08, 16.76], [3.17, 9.16, 19.85], [1.59, 10.08, 21.4], [3.17, 9.16, 22.96], [1.59, 10.08, 25.97], [3.17, 9.16, 27.52], [1.6, 10.07, 29.08], [6.35, 9.17, 7.49], [4.76, 10.08, 9.04], [6.35, 9.17, 10.6], [4.76, 10.08, 13.65], [-0.0, 9.16, 15.2], [4.76, 10.08, 16.76], [-0.0, 9.16, 19.85], [4.76, 10.08, 21.4], [-0.0, 9.16, 22.96], [4.77, 10.08, 25.97], [0.02, 9.15, 27.52], [4.78, 10.06, 29.06], [2.32, 10.76, 48.51], [0.9, 1.59, 48.18], [4.87, 1.59, 48.07], [0.17, 10.75, 46.87], [4.11, 10.75, 46.68], [2.27, 1.59, 46.12], [5.46, 1.59, 45.05], [0.96, 10.76, 44.63], [3.4, 10.76, 44.31], [1.58, 1.59, 43.27], [4.01, 1.59, 42.92], [5.86, 10.76, 42.51], [2.68, 10.76, 41.39], [0.84, 1.59, 40.98], [4.76, 1.59, 40.63], [0.23, 10.76, 39.57], [4.14, 10.76, 39.22], [2.3, 1.6, 38.81], [5.47, 1.6, 37.69], [0.97, 10.76, 37.28], [3.4, 10.76, 36.93], [1.58, 1.6, 35.93], [4.0, 1.6, 35.52], [5.85, 10.77, 35.22], [2.72, 10.75, 34.17], [0.84, 1.6, 33.55], [4.82, 1.6, 33.31], [0.11, 10.76, 32.23], [4.05, 10.77, 31.98], [2.6, 1.59, 31.99], [2.32, 3.43, 48.51], [0.9, 5.25, 48.18], [4.87, 5.26, 48.07], [0.17, 3.42, 46.87], [4.11, 3.42, 46.68], [2.27, 5.26, 46.12], [5.46, 5.26, 45.05], [0.96, 3.43, 44.63], [3.4, 3.42, 44.31], [1.58, 5.26, 43.27], [4.01, 5.26, 42.92], [5.86, 3.42, 42.51], [2.68, 3.42, 41.39], [0.84, 5.26, 40.98], [4.76, 5.26, 40.63], [0.23, 3.43, 39.57], [4.14, 3.43, 39.22], [2.3, 5.26, 38.81], [5.47, 5.26, 37.69], [0.97, 3.43, 37.28], [3.4, 3.43, 36.93], [1.59, 5.26, 35.92], [4.02, 5.26, 35.51], [5.85, 3.42, 35.22], [2.73, 3.44, 34.14], [0.9, 5.25, 33.51], [4.84, 5.24, 33.29], [0.14, 3.42, 32.18], [4.06, 3.41, 31.93], [2.67, 5.29, 31.82], [2.32, 7.09, 48.51], [0.9, 8.92, 48.18], [4.87, 8.92, 48.07], [0.17, 7.09, 46.87], [4.11, 7.09, 46.68], [2.27, 8.92, 46.12], [5.46, 8.92, 45.05], [0.96, 7.09, 44.63], [3.4, 7.09, 44.31], [1.58, 8.93, 43.27], [4.01, 8.92, 42.92], [5.86, 7.09, 42.51], [2.68, 7.09, 41.39], [0.84, 8.92, 40.98], [4.76, 8.93, 40.63], [0.23, 7.09, 39.57], [4.14, 7.1, 39.22], [2.3, 8.93, 38.81], [5.47, 8.93, 37.69], [0.97, 7.09, 37.28], [3.4, 7.09, 36.93], [1.59, 8.93, 35.93], [4.02, 8.93, 35.52], [5.85, 7.1, 35.22], [2.76, 7.08, 34.15], [0.88, 8.93, 33.55], [4.84, 8.94, 33.32], [0.16, 7.1, 32.29], [4.15, 7.1, 31.96], [2.66, 8.9, 31.89]], "relaxed_positions_A": [[1.59, 0.92, 7.49], [6.35, 1.83, 9.04], [1.59, 0.92, 10.6], [0.0, 1.83, 13.65], [1.59, 0.92, 15.2], [0.0, 1.83, 16.76], [1.59, 0.92, 19.85], [0.0, 1.83, 21.4], [1.59, 0.92, 22.96], [0.01, 1.82, 26.02], [1.59, 0.91, 27.59], [0.01, 1.83, 29.15], [4.76, 0.92, 7.49], [3.17, 1.83, 9.04], [4.76, 0.92, 10.6], [3.17, 1.83, 13.65], [4.76, 0.92, 15.2], [3.17, 1.83, 16.76], [4.76, 0.92, 19.85], [3.17, 1.83, 21.4], [4.76, 0.92, 22.96], [3.18, 1.83, 26.03], [4.78, 0.91, 27.57], [3.19, 1.83, 29.13], [3.17, 3.67, 7.49], [1.59, 4.58, 9.04], [3.17, 3.67, 10.6], [1.59, 4.58, 13.65], [3.17, 3.67, 15.2], [1.59, 4.58, 16.76], [3.17, 3.67, 19.85], [1.59, 4.58, 21.4], [3.17, 3.67, 22.96], [1.59, 4.57, 26.02], [3.17, 3.67, 27.58], [1.58, 4.57, 29.15], [1.59, 6.42, 7.49], [6.35, 7.33, 9.04], [1.59, 6.42, 10.6], [0.0, 7.33, 13.65], [1.59, 6.42, 15.2], [0.0, 7.33, 16.76], [1.59, 6.42, 19.85], [0.0, 7.33, 21.4], [1.59, 6.42, 22.96], [0.01, 7.33, 26.02], [1.58, 6.4, 27.58], [6.35, 7.33, 29.14], [6.35, 3.67, 7.49], [4.76, 4.58, 9.04], [6.35, 3.67, 10.6], [4.76, 4.58, 13.65], [6.35, 3.67, 15.2], [4.76, 4.58, 16.76], [6.35, 3.67, 19.85], [4.76, 4.58, 21.4], [6.35, 3.67, 22.96], [4.76, 4.58, 26.03], [0.01, 3.65, 27.58], [4.77, 4.59, 29.14], [4.76, 6.42, 7.49], [3.17, 7.33, 9.04], [4.76, 6.42, 10.6], [3.17, 7.33, 13.65], [4.76, 6.42, 15.2], [3.17, 7.33, 16.76], [4.76, 6.42, 19.85], [3.17, 7.33, 21.4], [4.76, 6.42, 22.96], [3.17, 7.32, 26.02], [4.77, 6.42, 27.57], [3.17, 7.33, 29.12], [3.17, 9.17, 7.49], [1.59, 10.08, 9.04], [3.17, 9.17, 10.6], [1.59, 10.08, 13.65], [3.17, 9.16, 15.2], [1.59, 10.08, 16.76], [3.17, 9.16, 19.85], [1.59, 10.08, 21.4], [3.17, 9.16, 22.96], [1.59, 10.08, 26.02], [3.17, 9.16, 27.57], [1.6, 10.08, 29.15], [6.35, 9.17, 7.49], [4.76, 10.08, 9.04], [6.35, 9.17, 10.6], [4.76, 10.08, 13.65], [0.0, 9.16, 15.2], [4.76, 10.08, 16.76], [0.0, 9.16, 19.85], [4.76, 10.08, 21.4], [0.0, 9.16, 22.96], [4.77, 10.07, 26.02], [0.02, 9.16, 27.58], [4.77, 10.06, 29.12], [2.33, 10.76, 48.58], [0.91, 1.59, 48.24], [4.88, 1.59, 48.13], [0.18, 10.75, 46.93], [4.12, 10.75, 46.74], [2.28, 1.59, 46.18], [5.47, 1.59, 45.11], [0.97, 10.76, 44.7], [3.41, 10.76, 44.37], [1.59, 1.59, 43.33], [4.02, 1.59, 42.98], [5.87, 10.76, 42.57], [2.7, 10.76, 41.45], [0.85, 1.59, 41.04], [4.77, 1.59, 40.69], [0.24, 10.76, 39.63], [4.16, 10.76, 39.28], [2.31, 1.6, 38.87], [5.48, 1.6, 37.75], [0.98, 10.76, 37.34], [3.41, 10.76, 36.99], [1.59, 1.6, 35.94], [4.02, 1.6, 35.62], [5.87, 10.77, 35.14], [2.7, 10.75, 34.17], [0.84, 1.6, 33.61], [4.81, 1.61, 33.36], [0.13, 10.76, 32.09], [4.06, 10.78, 32.1], [2.55, 1.59, 31.92], [2.33, 3.43, 48.58], [0.91, 5.25, 48.24], [4.88, 5.26, 48.13], [0.18, 3.42, 46.93], [4.12, 3.42, 46.74], [2.28, 5.26, 46.18], [5.47, 5.26, 45.11], [0.97, 3.43, 44.7], [3.41, 3.43, 44.37], [1.59, 5.26, 43.33], [4.02, 5.26, 42.98], [5.87, 3.42, 42.57], [2.7, 3.42, 41.45], [0.85, 5.26, 41.04], [4.77, 5.26, 40.69], [0.24, 3.43, 39.63], [4.16, 3.43, 39.28], [2.31, 5.26, 38.87], [5.48, 5.26, 37.75], [0.98, 3.43, 37.34], [3.41, 3.43, 36.99], [1.59, 5.26, 35.93], [4.04, 5.26, 35.62], [5.87, 3.43, 35.16], [2.71, 3.44, 34.14], [0.89, 5.25, 33.59], [4.82, 5.23, 33.35], [0.14, 3.43, 32.09], [4.05, 3.41, 32.05], [2.64, 5.29, 31.73], [2.33, 7.09, 48.58], [0.91, 8.92, 48.24], [4.88, 8.92, 48.13], [0.18, 7.09, 46.93], [4.12, 7.09, 46.74], [2.28, 8.92, 46.18], [5.47, 8.92, 45.11], [0.97, 7.09, 44.7], [3.41, 7.09, 44.37], [1.59, 8.93, 43.33], [4.02, 8.92, 42.98], [5.87, 7.09, 42.57], [2.7, 7.09, 41.45], [0.85, 8.92, 41.04], [4.77, 8.93, 40.69], [0.24, 7.09, 39.63], [4.16, 7.1, 39.28], [2.31, 8.93, 38.87], [5.48, 8.93, 37.75], [0.98, 7.09, 37.34], [3.41, 7.09, 36.99], [1.59, 8.92, 35.93], [4.03, 8.93, 35.62], [5.87, 7.09, 35.13], [2.74, 7.09, 34.14], [0.88, 8.93, 33.59], [4.82, 8.95, 33.36], [0.19, 7.08, 32.19], [4.15, 7.09, 32.09], [2.62, 8.91, 31.74]], "largest_force_eV_per_A": 0.025}, "run_times": ["structure search with the learned potential PET-MAD and D3 (186 atoms): 222 s on 16 vCPUs (AMD EPYC).", "r²SCAN+rVV10 potentials and edges of a bulk crystal in our DFT code, 2 runs (6 to 12 atoms): 5 to 6 s each on 16 vCPUs (Intel Xeon).", "HSE06 band edges of a bulk crystal in our DFT code, 2 runs (6 to 12 atoms): 5 to 6 s each on 16 vCPUs (AMD EPYC).", "r²SCAN+rVV10 relaxation of a slab in our DFT code, 3 runs (90 to 186 atoms): 54 to 613 s each on 16 vCPUs (AMD EPYC).", "r²SCAN+rVV10 single point of a slab in our DFT code, 3 runs (90 to 186 atoms): 31 to 192 s each on 16 vCPUs (AMD EPYC, Intel Xeon)."]}